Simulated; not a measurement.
{"material": "Pbcn W₂C(010) on P6₃mc BeO(10-10)", "family": "metals on semiconductors and insulators", "design": {"substrate": "BeO", "film": "W2C", "fit": 1}, "method": "One abrupt interface between two stoichiometric slabs in vacuum, at 0 K, with the film strained to the substrate. Indices are on the axes of each space group's standard setting. Each crystal was relaxed beforehand in r²SCAN+rVV10 in VASP. The learned potential PET-MAD ranked its faces and endings, and with D3 chose the arrangement, and but for magnetic metals and some other magnets set the film's thinning and inner displacements and each slab's far face, which DFT holds as they are. r²SCAN+rVV10 in our DFT code (PAW, 480 eV, dipole correction) relaxed up to 6 Å on each side of the interface, and the same atoms of each slab alone, for up to three pairs of endings. The values are those of the pair with the highest work of separation less the cost of its two cuts, which is the potential's less what the bare slabs gain in DFT. Band edges are those of the unstrained bulk crystals in HSE06, plus any spin–orbit shift from r²SCAN in VASP, lined up by the atoms' potentials in each slab's middle, and followed to the interface along any field there.", "check_against_measurements": {"summary": "The barriers were compared with published measurements on 249 pairs, whatever face was measured and with a pair's two barriers related by its measured gap, and were 0.45 eV off for electrons and 0.53 for holes (root mean square), with the largest misses on wide gaps. Their differences between two substrates under one metal beat predicting none, though for electrons only narrowly without the gaps of over 5 eV, but those between two metals on one substrate didn't: they were 0.44 eV off against 0.38, though 70% of those measured at 0.2 eV or more had the right sign. The works were compared with those of 62 pairs, mostly from liquid drops on ceramics or glass and then raised by 28% (the median by which the solid metals' calculated surface energies exceed their liquids' measured surface tensions), and were 0.76 J/m² too high on average, most of all on nitrides, SiC and diamond, and their differences were worse than predicting none (1.04 against 0.54 J/m²). The dipole is unchecked. Where two metals' barriers were calculated to differ by 0.65 eV or more, the measured difference was typically a third of that, so a ranking of metals is the calculation's, and may not hold in real contacts. The 25 electron barriers that were calculated at 0.6 eV or less, with 1.5 eV or more for holes, were 0.5 eV too low on average. About a fifth of the library was added after this comparison: most of its magnets, ordered alloys and semimetals, every crystal of over 24 atoms, and those with Pr, Nd or a noble gas. Eleven electron barriers with those metals, seven of them Cr's, were then 0.77 eV off, or 0.43 without Cr on BN, which was 2.2 eV too low. Three more were stopped unfinished.", "properties": {"electron barrier": {"bar": "missed, with an error in a change of substrate of 0.63 eV, against a bar of 0.40 and 1.31 for predicting no change", "least_change_taken_as_resolved": "0.65 eV"}, "hole barrier": {"bar": "missed, with an error in a change of substrate of 0.80 eV, against a bar of 0.40 and 1.71 for predicting no change", "least_change_taken_as_resolved": "0.8 eV"}}, "failed": {"a barrier's change between two metals on one substrate": "an error of 0.44 eV, against a bar of 0.40 and 0.38 for predicting no change", "work of separation": "an error in a change of 1.04 J/m², against a bar of 0.45 and 0.54 for predicting no change"}}, "known_limit": "Against measurements of liquid metals on crystals with a gap, this method's works of separation did worse than predicting no change. They are those of ideal, clean faces, and can be many times the measured ones, above all on diamond, SiC and nitrides.", "warnings": ["Nothing tests how far the two crystals would react in time, or whether this interface could be grown. Other faces, endings or oxygen contents can give very different values."], "substrate": {"formula": "BeO", "space_group": "P6_3mc", "lattice_lengths_A": [2.689, 2.689, 4.366], "face": "(10-10)", "cells_in_the_ending": 1, "outer_planes_before_relaxing": "BeO, BeO at 0.8 Å, BeO at 2.3 Å", "on_the_relaxed_bare_face": "each element's outermost atom lies at a depth of 0.0 Å for O and 0.2 Å for Be", "hse06_gap_eV": 9.59, "r2scan_rvv10_gap_without_spin_orbit_coupling_eV": 8.51, "spin_orbit_coupling_included": false, "bare_ionisation_energy_eV": 8.48, "bare_electron_affinity_eV": -1.11}, "film": {"formula": "W2C", "space_group": "Pbcn", "lattice_lengths_A": [4.705, 6.063, 5.194], "face": "(010)", "cells_in_the_ending": 1, "outer_planes_before_relaxing": "W₂C, W₂C at 1.6 Å", "on_the_relaxed_bare_face": "each element's outermost atom lies at a depth of 0.0 Å for C and 0.3 Å for W", "note": "The lattice lengths are the unstrained crystal's, and the bare levels the strained film's.", "bare_work_function_eV": 4.81}, "fit": "2 cells of W₂C(010) on 4 of BeO(10-10), with [001] along [1-21-3], in 47.0 Å² and 160 atoms; the film is strained by +0.9% and −4.8% in the plane and +2.0% along its normal", "values": {"electron_barrier_eV": 5.26, "hole_barrier_eV": 4.33, "work_of_separation_J_per_m2": 1.52, "shortest_distance_across_A": 1.93, "interface_dipole_eV": 0.66}, "standard_errors": {}, "definitions": {"electron_barrier_eV": "The substrate's conduction edge less the Fermi level.", "hole_barrier_eV": "The Fermi level less the substrate's valence edge.", "work_of_separation_J_per_m2": "The energy to part the interface into two relaxed slabs, with the film still strained.", "shortest_distance_across_A": "The shortest distance between an atom of the substrate and one of the film.", "interface_dipole_eV": "How far joining raises the film's levels against the substrate's, from where a common vacuum level puts them."}, "search": ["the learned potential PET-MAD, with D3's dispersion, relaxed 32 placings of 2 pairs of endings, and has a work of separation of 1.82 J/m² for this one", "BeO ends, before relaxing and in one cell of its face, in BeO, BeO at 0.8 Å, BeO at 2.3 Å", "W₂C ends, before relaxing and in one cell of its face, in W₂C, W₂C at 1.6 Å"], "other_endings": ["in the same DFT with W₂C ending in W₂C, W₂C at 1.5 Å, which ranks 0.15 J/m² behind: electron barrier 4.61 eV, hole barrier 4.99 eV, dipole +0.95 eV and work of separation 1.46 J/m², with a bare work function of 4.44 eV for W₂C and C–Be nearest across (its joined cell's furthest atom, of O, moved 0.65 Å)"], "bonding": "shortest distance across 1.93 Å (C–Be, the film's atom first); contacts within 1.17 times their covalent radii and 0.7 Å of both atoms' shortest: C–Be 2.1 per nm² at 1.93 Å, W–O 4.3 per nm² at 2.10–2.11 Å, W–Be 10.6 per nm² at 2.61–2.85 Å", "structure": {"cell_A": [[2.689, 4.366, 0.0], [-8.066, 4.366, 0.0], [0.0, 0.0, 40.96]], "symbols": "Be O Be O Be O Be O Be O Be O Be O Be O Be O Be O Be O Be O Be O Be O Be O Be O Be O Be O Be O Be O Be O Be O Be O Be O Be O Be O Be O Be O Be O Be O Be O Be O Be O Be O Be O Be O Be O Be O Be O Be O Be O Be O Be O Be O Be O Be O Be O Be O Be O Be O Be O Be O Be O Be O Be O Be O C W W W W C C W W W W C C W W W W C C W W W W C C W W W W C C W W W W C C W W W W C C W W W W C", "substrate_atoms": 112, "positions_from_the_learned_potential_A": [[-5.38, 4.23, 6.85], [-2.69, 7.11, 6.63], [-4.03, 6.56, 7.26], [-4.04, 4.9, 7.33], [-6.72, 4.35, 8.95], [-4.03, 7.09, 8.92], [-2.69, 6.56, 9.67], [-2.69, 4.9, 9.68], [-5.38, 4.37, 11.23], [-2.69, 7.08, 11.23], [-4.03, 6.55, 12.01], [-4.03, 4.9, 12.01], [-6.72, 4.37, 13.56], [-4.03, 7.08, 13.56], [-2.69, 6.55, 14.34], [-2.69, 4.9, 14.34], [-5.38, 4.37, 15.89], [-2.69, 7.08, 15.89], [-4.03, 6.55, 16.66], [-4.03, 4.9, 16.66], [-6.71, 4.38, 18.2], [-4.02, 7.09, 18.24], [-5.37, 6.57, 18.99], [-5.37, 4.93, 19.0], [-5.35, 4.46, 20.57], [-2.66, 7.19, 20.59], [-4.03, 6.72, 21.35], [-4.04, 5.09, 21.34], [-2.69, 4.23, 6.85], [-2.69, 2.74, 6.63], [-4.03, 2.2, 7.26], [-1.35, 4.9, 7.33], [-4.03, 4.35, 8.95], [-4.03, 2.72, 8.92], [-2.69, 2.19, 9.67], [-0.0, 4.9, 9.68], [-2.69, 4.37, 11.23], [-2.69, 2.72, 11.23], [-1.34, 6.55, 12.01], [-1.34, 4.9, 12.01], [-4.03, 4.37, 13.56], [-4.03, 2.72, 13.56], [-2.69, 2.18, 14.34], [-0.0, 4.9, 14.34], [-2.69, 4.37, 15.89], [-2.69, 2.72, 15.89], [-1.34, 6.55, 16.66], [-1.34, 4.9, 16.66], [-4.04, 4.39, 18.22], [-4.03, 2.71, 18.26], [-2.71, 6.54, 19.01], [-2.72, 4.88, 19.03], [-2.67, 4.45, 20.68], [-2.69, 2.88, 21.25], [-1.36, 6.5, 21.19], [-1.33, 5.02, 21.14], [-5.38, 8.59, 6.85], [-5.38, 7.11, 6.63], [1.34, 2.2, 7.26], [-6.72, 4.9, 7.33], [1.34, 4.35, 8.95], [1.34, 2.72, 8.92], [-5.38, 6.56, 9.67], [-5.38, 4.9, 9.68], [-5.38, 8.73, 11.23], [-5.38, 7.08, 11.23], [-6.72, 6.55, 12.01], [-6.72, 4.9, 12.01], [1.34, 4.37, 13.56], [1.34, 2.72, 13.56], [-5.38, 6.55, 14.34], [-5.38, 4.9, 14.34], [-5.38, 8.73, 15.89], [-5.38, 7.08, 15.89], [-6.72, 6.55, 16.66], [-6.72, 4.9, 16.66], [1.37, 4.35, 18.19], [1.35, 2.73, 18.23], [0.01, 2.18, 18.98], [0.02, 0.55, 18.96], [-0.03, 0.04, 20.52], [-5.38, 7.15, 20.57], [1.32, 2.21, 21.24], [-6.72, 4.99, 21.26], [-0.0, 4.23, 6.85], [-0.0, 2.74, 6.63], [-1.35, 2.2, 7.26], [1.34, 4.9, 7.33], [-1.34, 4.35, 8.95], [-1.35, 2.72, 8.92], [-0.0, 2.19, 9.67], [-0.0, 0.54, 9.68], [-0.0, 4.37, 11.23], [-0.0, 2.72, 11.23], [-1.34, 2.18, 12.01], [1.34, 4.9, 12.01], [-1.34, 4.37, 13.56], [-1.34, 2.72, 13.56], [-0.0, 2.18, 14.34], [-0.0, 0.53, 14.34], [-0.0, 4.37, 15.89], [-0.0, 2.72, 15.89], [-1.34, 2.18, 16.66], [1.34, 4.9, 16.66], [-1.38, 4.37, 18.21], [-1.36, 2.72, 18.24], [-2.69, 2.06, 18.68], [-0.0, 4.9, 18.92], [-0.0, 4.43, 20.53], [-0.02, 2.77, 20.56], [-1.26, 2.08, 21.36], [1.35, 4.93, 21.16], [-5.31, 5.19, 34.33], [-5.35, 3.24, 34.09], [-5.27, 7.14, 34.09], [-3.88, 5.4, 32.67], [-6.75, 4.97, 32.67], [-1.95, 6.28, 32.65], [-3.3, 4.1, 31.14], [-5.41, 7.16, 31.11], [-5.22, 3.22, 31.11], [-6.79, 5.03, 29.57], [-3.84, 5.34, 29.57], [-3.97, 7.37, 29.56], [-5.32, 5.19, 28.04], [-5.2, 3.16, 28.04], [-5.43, 7.21, 28.03], [-3.88, 5.39, 26.49], [-6.75, 4.98, 26.48], [-1.98, 6.31, 26.47], [-3.33, 4.07, 24.95], [-5.37, 7.16, 24.9], [-5.28, 3.18, 24.88], [-6.7, 4.97, 23.39], [-4.04, 5.3, 23.45], [-3.98, 7.31, 23.2], [-1.28, 3.0, 34.33], [-1.32, 1.05, 34.09], [-1.24, 4.96, 34.09], [0.15, 3.22, 32.67], [-2.71, 2.79, 32.67], [2.08, 4.1, 32.65], [0.74, 1.92, 31.14], [-1.38, 4.97, 31.11], [-1.18, 1.04, 31.11], [-2.75, 2.85, 29.57], [0.19, 3.16, 29.57], [0.06, 5.19, 29.56], [-1.27, 3.0, 28.04], [-1.15, 0.98, 28.03], [-1.4, 5.03, 28.03], [0.18, 3.22, 26.48], [-2.74, 2.8, 26.52], [2.11, 4.08, 26.46], [0.78, 1.9, 24.92], [-1.37, 4.99, 25.01], [-1.17, 1.06, 25.01], [-2.53, 2.85, 23.47], [0.09, 3.27, 23.53], [0.06, 5.24, 23.49]], "relaxed_positions_A": [[-5.38, 4.23, 6.85], [-2.69, 7.11, 6.63], [-4.03, 6.56, 7.26], [-4.04, 4.9, 7.33], [-6.72, 4.35, 8.95], [-4.03, 7.09, 8.92], [-2.69, 6.56, 9.67], [-2.69, 4.9, 9.68], [-5.38, 4.37, 11.23], [-2.69, 7.08, 11.23], [-4.03, 6.55, 12.01], [-4.03, 4.9, 12.01], [-6.72, 4.37, 13.56], [-4.03, 7.08, 13.56], [-2.69, 6.55, 14.34], [-2.69, 4.9, 14.34], [-5.38, 4.37, 15.89], [-2.69, 7.08, 15.89], [-4.03, 6.55, 16.66], [-4.03, 4.9, 16.66], [-6.72, 4.37, 18.22], [-4.04, 7.09, 18.22], [-5.37, 6.55, 19.0], [-5.37, 4.91, 19.02], [-5.36, 4.38, 20.58], [-2.69, 7.12, 20.57], [-4.03, 6.61, 21.36], [-4.02, 4.96, 21.37], [-2.69, 4.23, 6.85], [-2.69, 2.74, 6.63], [-4.03, 2.2, 7.26], [-1.35, 4.9, 7.33], [-4.03, 4.35, 8.95], [-4.03, 2.72, 8.92], [-2.69, 2.19, 9.67], [0.0, 4.9, 9.68], [-2.69, 4.37, 11.23], [-2.69, 2.72, 11.23], [-1.34, 6.55, 12.01], [-1.34, 4.9, 12.01], [-4.03, 4.37, 13.56], [-4.03, 2.72, 13.56], [-2.69, 2.18, 14.34], [0.0, 4.9, 14.34], [-2.69, 4.37, 15.89], [-2.69, 2.72, 15.89], [-1.34, 6.55, 16.66], [-1.34, 4.9, 16.66], [-4.04, 4.37, 18.22], [-4.04, 2.72, 18.22], [-2.71, 6.54, 18.97], [-2.72, 4.9, 18.98], [-2.66, 4.38, 20.58], [-2.69, 2.74, 20.57], [-1.35, 6.45, 21.05], [-1.36, 4.96, 21.15], [-5.38, 8.59, 6.85], [-5.38, 7.11, 6.63], [1.34, 2.2, 7.26], [-6.72, 4.9, 7.33], [1.34, 4.35, 8.95], [1.34, 2.72, 8.92], [-5.38, 6.56, 9.67], [-5.38, 4.9, 9.68], [-5.38, 8.73, 11.23], [-5.38, 7.08, 11.23], [-6.72, 6.55, 12.01], [-6.72, 4.9, 12.01], [1.34, 4.37, 13.56], [1.34, 2.72, 13.56], [-5.38, 6.55, 14.34], [-5.38, 4.9, 14.34], [-5.38, 8.73, 15.89], [-5.38, 7.08, 15.89], [-6.72, 6.55, 16.66], [-6.72, 4.9, 16.66], [1.35, 4.37, 18.22], [1.35, 2.72, 18.23], [0.0, 2.18, 18.99], [0.03, 0.53, 18.97], [-0.04, -0.0, 20.55], [-5.38, 7.08, 20.59], [1.33, 2.14, 21.26], [-6.71, 4.91, 21.33], [-0.0, 4.23, 6.85], [-0.0, 2.74, 6.63], [-1.35, 2.2, 7.26], [1.34, 4.9, 7.33], [-1.34, 4.35, 8.95], [-1.35, 2.72, 8.92], [-0.0, 2.19, 9.67], [0.0, 0.54, 9.68], [0.0, 4.37, 11.23], [0.0, 2.72, 11.23], [-1.34, 2.18, 12.01], [1.34, 4.9, 12.01], [-1.34, 4.37, 13.56], [-1.34, 2.72, 13.56], [0.0, 2.18, 14.34], [0.0, 0.53, 14.34], [0.0, 4.37, 15.89], [0.0, 2.72, 15.89], [-1.34, 2.18, 16.66], [1.34, 4.9, 16.66], [-1.35, 4.37, 18.22], [-1.34, 2.72, 18.22], [-2.68, 2.17, 18.97], [-0.0, 4.9, 18.94], [0.0, 4.39, 20.56], [0.01, 2.72, 20.57], [-1.33, 2.08, 21.3], [1.35, 4.91, 21.16], [-5.36, 4.93, 34.41], [-5.41, 2.98, 34.16], [-5.32, 6.88, 34.16], [-3.93, 5.15, 32.75], [-6.8, 4.72, 32.74], [-2.0, 6.02, 32.72], [-3.35, 3.84, 31.22], [-5.46, 6.9, 31.19], [-5.27, 2.97, 31.19], [-6.84, 4.78, 29.64], [-3.89, 5.09, 29.64], [-4.02, 7.11, 29.63], [-5.37, 4.93, 28.12], [-5.24, 2.91, 28.14], [-5.5, 6.95, 28.14], [-3.92, 5.18, 26.56], [-6.81, 4.69, 26.55], [-2.03, 6.06, 26.54], [-3.4, 3.87, 25.05], [-5.44, 6.87, 24.89], [-5.29, 2.97, 24.93], [-6.74, 4.75, 23.43], [-4.01, 5.06, 23.46], [-4.01, 7.08, 23.24], [-1.33, 2.75, 34.41], [-1.37, 0.8, 34.16], [-1.29, 4.7, 34.16], [0.1, 2.96, 32.75], [-2.76, 2.53, 32.74], [2.03, 3.84, 32.72], [0.69, 1.66, 31.22], [-1.43, 4.72, 31.19], [-1.23, 0.78, 31.19], [-2.8, 2.59, 29.64], [0.14, 2.9, 29.64], [0.01, 4.93, 29.63], [-1.33, 2.75, 28.12], [-1.2, 0.72, 28.11], [-1.45, 4.78, 28.12], [0.14, 2.96, 26.57], [-2.8, 2.54, 26.58], [2.06, 3.79, 26.52], [0.73, 1.64, 25.0], [-1.44, 4.71, 25.08], [-1.2, 0.79, 25.06], [-2.59, 2.52, 23.69], [-0.05, 2.98, 23.62], [-0.01, 4.94, 23.51]], "largest_force_eV_per_A": 0.055}, "run_times": ["structure search with the learned potential PET-MAD and D3 (160 atoms): 342 s on 16 vCPUs (Intel Xeon).", "r²SCAN+rVV10 potentials and edges of a bulk crystal in our DFT code (4 atoms): 3 s on 16 vCPUs (AMD EPYC).", "HSE06 band edges of a bulk crystal in our DFT code (4 atoms): 4 s on 16 vCPUs (AMD EPYC).", "r²SCAN+rVV10 relaxation of a slab in our DFT code, 5 runs (48 to 160 atoms): 76 to 577 s each on 16 vCPUs (AMD EPYC, Intel Xeon).", "r²SCAN+rVV10 single point of a slab in our DFT code, 5 runs (48 to 160 atoms): 21 to 170 s each on 16 vCPUs (AMD EPYC)."]}